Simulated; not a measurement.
{"material": "Fm-3m ThP(100) on P4₂/nmc HfO₂(001)", "family": "metals on semiconductors and insulators", "design": {"substrate": "HfO2 P4_2/nmc", "film": "ThP", "fit": 1}, "method": "One abrupt interface between two stoichiometric slabs in vacuum, at 0 K, with the film strained to the substrate. Indices are on the axes of each space group's standard setting. Each crystal was relaxed beforehand in r²SCAN+rVV10 in VASP. The learned potential PET-MAD ranked its faces and endings, and with D3 chose the arrangement, and but for magnetic metals and some other magnets set the film's thinning and inner displacements and each slab's far face, which DFT holds as they are. r²SCAN+rVV10 in our DFT code (PAW, 480 eV, dipole correction) relaxed up to 6 Å on each side of the interface, and the same atoms of each slab alone, for up to three pairs of endings. The values are those of the pair with the highest work of separation less the cost of its two cuts, which is the potential's less what the bare slabs gain in DFT. Band edges are those of the unstrained bulk crystals in HSE06, plus any spin–orbit shift from r²SCAN in VASP, lined up by the atoms' potentials in each slab's middle, and followed to the interface along any field there.", "check_against_measurements": {"summary": "The barriers were compared with published measurements on 249 pairs, whatever face was measured and with a pair's two barriers related by its measured gap, and were 0.45 eV off for electrons and 0.53 for holes (root mean square), with the largest misses on wide gaps. Their differences between two substrates under one metal beat predicting none, though for electrons only narrowly without the gaps of over 5 eV, but those between two metals on one substrate didn't: they were 0.44 eV off against 0.38, though 70% of those measured at 0.2 eV or more had the right sign. The works were compared with those of 62 pairs, mostly from liquid drops on ceramics or glass and then raised by 28% (the median by which the solid metals' calculated surface energies exceed their liquids' measured surface tensions), and were 0.76 J/m² too high on average, most of all on nitrides, SiC and diamond, and their differences were worse than predicting none (1.04 against 0.54 J/m²). The dipole is unchecked. Where two metals' barriers were calculated to differ by 0.65 eV or more, the measured difference was typically a third of that, so a ranking of metals is the calculation's, and may not hold in real contacts. The 25 electron barriers that were calculated at 0.6 eV or less, with 1.5 eV or more for holes, were 0.5 eV too low on average. About a fifth of the library was added after this comparison: most of its magnets, ordered alloys and semimetals, every crystal of over 24 atoms, and those with Pr, Nd or a noble gas. Eleven electron barriers with those metals, seven of them Cr's, were then 0.77 eV off, or 0.43 without Cr on BN, which was 2.2 eV too low. Three more were stopped unfinished.", "properties": {"electron barrier": {"bar": "missed, with an error in a change of substrate of 0.63 eV, against a bar of 0.40 and 1.31 for predicting no change", "least_change_taken_as_resolved": "0.65 eV"}, "hole barrier": {"bar": "missed, with an error in a change of substrate of 0.80 eV, against a bar of 0.40 and 1.71 for predicting no change", "least_change_taken_as_resolved": "0.8 eV"}}, "failed": {"a barrier's change between two metals on one substrate": "an error of 0.44 eV, against a bar of 0.40 and 0.38 for predicting no change", "work of separation": "an error in a change of 1.04 J/m², against a bar of 0.45 and 0.54 for predicting no change"}}, "known_limit": "Against measurements of liquid metals on crystals with a gap, this method's works of separation did worse than predicting no change. They are those of ideal, clean faces, and can be many times the measured ones, above all on diamond, SiC and nitrides.", "warnings": ["Nothing tests how far the two crystals would react in time, or whether this interface could be grown. Other faces, endings or oxygen contents can give very different values."], "substrate": {"formula": "HfO2", "space_group": "P4_2/nmc", "lattice_lengths_A": [3.564, 3.564, 5.152], "face": "(001)", "cells_in_the_ending": 1, "outer_planes_before_relaxing": "O, Hf at 1.0 Å, O at 2.1 Å, O at 2.6 Å", "on_the_relaxed_bare_face": "each element's outermost atom lies at a depth of 0.0 Å for O and 0.9 Å for Hf", "hse06_gap_eV": 6.3, "r2scan_rvv10_gap_without_spin_orbit_coupling_eV": 5.16, "spin_orbit_coupling_included": true, "bare_ionisation_energy_eV": 9.07, "bare_electron_affinity_eV": 2.77}, "film": {"formula": "ThP", "space_group": "Fm-3m", "lattice_lengths_A": [5.854, 5.854, 5.854], "face": "(100)", "cells_in_the_ending": 1, "outer_planes_before_relaxing": "ThP, ThP at 2.9 Å", "on_the_relaxed_bare_face": "each element's outermost atom lies at a depth of 0.0 Å for P and 0.3 Å for Th", "note": "The lattice lengths are the unstrained crystal's, and the bare levels the strained film's.", "bare_work_function_eV": 3.0}, "fit": "4 cells of ThP(100) on 5 of HfO₂(001), with [01-1] along [120], in 63.5 Å² and 137 atoms; the film is strained by −3.7% and −3.7% in the plane and +0.8% along its normal", "values": {"electron_barrier_eV": 1.35, "hole_barrier_eV": 4.95, "work_of_separation_J_per_m2": 1.08, "shortest_distance_across_A": 2.35, "interface_dipole_eV": -1.12}, "standard_errors": {}, "definitions": {"electron_barrier_eV": "The substrate's conduction edge less the Fermi level.", "hole_barrier_eV": "The Fermi level less the substrate's valence edge.", "work_of_separation_J_per_m2": "The energy to part the interface into two relaxed slabs, with the film still strained.", "shortest_distance_across_A": "The shortest distance between an atom of the substrate and one of the film.", "interface_dipole_eV": "How far joining raises the film's levels against the substrate's, from where a common vacuum level puts them."}, "search": ["the learned potential PET-MAD, with D3's dispersion, relaxed 32 placings, and has a work of separation of 1.17 J/m² for this one", "HfO₂ ends, before relaxing and in one cell of its face, in O, Hf at 1.0 Å, O at 2.1 Å, O at 2.6 Å", "ThP ends, before relaxing and in one cell of its face, in ThP, ThP at 2.9 Å"], "other_endings": [], "bonding": "shortest distance across 2.35 Å (Th–O, the film's atom first); contacts within 1.17 times their covalent radii and 0.7 Å of both atoms' shortest: Th–O 7.9 per nm² at 2.35–2.79 Å, P–Hf 1.6 per nm² at 2.87 Å", "structure": {"cell_A": [[3.564, 7.128, 0.0], [-7.128, 3.564, 0.0], [0.0, 0.0, 43.2]], "symbols": "O Hf O O Hf O O Hf O O Hf O O Hf O O Hf O O Hf O O Hf O O Hf O O Hf O O Hf O O Hf O O Hf O O Hf O O Hf O O Hf O O Hf O O Hf O O Hf O O Hf O O Hf O O Hf O O Hf O O Hf O O Hf O O Hf O O Hf O O Hf O O Hf O O Hf O O Hf O O Hf O O Hf O O Hf O O Hf O Th P Th P Th P Th P Th P Th P Th P Th P Th P Th P Th P Th P Th P Th P Th P Th P", "substrate_atoms": 105, "positions_from_the_learned_potential_A": [[-1.81, 3.57, 7.19], [-1.8, 5.35, 8.13], [-3.59, 5.36, 9.07], [-1.8, 3.57, 9.8], [-3.59, 3.56, 10.77], [-3.57, 5.35, 11.77], [-1.78, 3.56, 12.37], [-1.78, 5.35, 13.38], [-3.56, 5.35, 14.42], [-1.78, 3.56, 14.92], [-3.56, 3.56, 15.96], [-3.56, 5.35, 17.0], [-1.78, 3.56, 17.5], [-1.78, 5.35, 18.54], [-3.56, 5.35, 19.61], [-1.8, 3.57, 20.12], [-3.56, 3.56, 21.11], [-4.01, 5.29, 22.1], [-2.01, 3.67, 22.85], [-1.65, 5.36, 23.96], [-3.59, 5.03, 24.7], [-1.81, 7.14, 7.19], [-1.8, 8.92, 8.13], [-3.59, 8.92, 9.07], [-1.8, 7.14, 9.8], [-3.59, 7.13, 10.77], [-3.57, 8.91, 11.77], [-1.78, 7.13, 12.37], [-1.78, 8.91, 13.38], [-3.56, 8.91, 14.42], [-1.78, 7.13, 14.92], [-3.56, 7.13, 15.96], [-3.56, 8.91, 17.0], [-1.78, 7.13, 17.5], [-1.78, 8.91, 18.54], [-3.56, 8.9, 19.59], [-1.81, 7.11, 20.18], [-3.59, 7.05, 21.1], [-3.72, 8.87, 22.13], [-2.1, 7.02, 22.95], [-2.06, 8.85, 23.82], [-3.96, 8.74, 24.77], [-5.37, 3.57, 7.19], [-5.37, 5.35, 8.13], [-0.02, 1.79, 9.07], [-5.37, 3.57, 9.8], [3.54, 7.13, 10.77], [-0.0, 1.78, 11.77], [-5.34, 3.56, 12.37], [-5.35, 5.35, 13.38], [0.0, 1.78, 14.42], [-5.35, 3.56, 14.92], [0.0, 0.0, 15.96], [0.0, 1.78, 17.0], [-5.35, 3.56, 17.5], [-5.35, 5.35, 18.54], [0.01, 1.78, 19.61], [-5.36, 3.55, 20.17], [-0.01, 0.05, 21.12], [-0.35, 1.82, 22.11], [-5.83, 3.57, 23.0], [-5.38, 5.32, 23.77], [-0.23, 1.89, 24.72], [1.76, 3.57, 7.19], [1.76, 5.35, 8.13], [-0.02, 5.36, 9.07], [1.76, 3.57, 9.8], [-0.02, 3.56, 10.77], [-0.0, 5.35, 11.77], [-5.34, 7.13, 12.37], [1.78, 5.35, 13.38], [-0.0, 5.35, 14.42], [1.78, 3.56, 14.92], [0.0, 3.56, 15.96], [-0.0, 5.35, 17.0], [1.78, 3.56, 17.5], [1.78, 5.35, 18.54], [-0.01, 5.37, 19.62], [1.76, 3.57, 20.13], [-0.02, 3.56, 21.1], [-0.18, 5.37, 22.2], [1.49, 3.5, 22.79], [1.7, 5.35, 23.44], [0.25, 5.51, 24.81], [1.76, 7.14, 7.19], [-1.8, 1.79, 8.13], [-0.02, 8.92, 9.07], [1.76, 7.14, 9.8], [-0.02, 7.13, 10.77], [-0.0, 8.91, 11.77], [1.78, 7.13, 12.37], [-1.78, 1.78, 13.38], [-3.56, 1.78, 14.42], [1.78, 7.13, 14.92], [0.0, 7.13, 15.96], [-3.56, 1.78, 17.0], [1.78, 7.13, 17.5], [-1.78, 1.78, 18.54], [0.0, 8.89, 19.62], [1.78, 7.12, 20.12], [0.01, 7.16, 21.08], [-0.29, 8.93, 22.18], [1.53, 7.21, 22.74], [-2.01, 1.87, 23.68], [-3.83, 2.19, 24.69], [-2.9, 9.87, 35.79], [1.56, 5.42, 36.01], [1.56, 5.42, 32.96], [-2.9, 9.88, 32.98], [-2.89, 9.88, 30.09], [1.56, 5.42, 29.91], [1.57, 5.42, 26.91], [-2.85, 9.91, 27.19], [-4.68, 6.31, 35.79], [-0.22, 1.85, 36.01], [-0.22, 1.86, 32.96], [-4.68, 6.31, 32.98], [-4.69, 6.31, 30.07], [-0.23, 1.86, 30.01], [-0.23, 1.85, 27.08], [-4.72, 6.3, 27.13], [0.67, 8.09, 35.79], [-2.01, 7.2, 36.01], [-2.01, 7.2, 32.96], [0.67, 8.09, 32.98], [0.67, 8.09, 30.08], [-2.01, 7.2, 30.03], [-2.03, 7.22, 27.2], [0.69, 8.06, 27.19], [-1.11, 4.52, 35.79], [-3.79, 3.63, 36.01], [-3.79, 3.64, 32.96], [-1.12, 4.53, 32.98], [-1.12, 4.53, 30.07], [-3.79, 3.64, 29.89], [-3.78, 3.61, 26.72], [-1.17, 4.53, 27.12]], "relaxed_positions_A": [[-1.81, 3.57, 7.19], [-1.8, 5.35, 8.13], [-3.59, 5.36, 9.07], [-1.8, 3.57, 9.8], [-3.59, 3.56, 10.77], [-3.57, 5.35, 11.77], [-1.78, 3.56, 12.37], [-1.78, 5.35, 13.38], [-3.56, 5.35, 14.42], [-1.78, 3.56, 14.92], [-3.56, 3.56, 15.96], [-3.56, 5.35, 17.0], [-1.78, 3.56, 17.5], [-1.78, 5.35, 18.54], [-3.56, 5.3, 19.56], [-1.76, 3.54, 20.09], [-3.53, 3.58, 21.11], [-4.12, 5.26, 22.01], [-1.97, 3.76, 22.74], [-1.63, 5.52, 24.22], [-3.69, 5.16, 24.67], [-1.81, 7.14, 7.19], [-1.8, 8.92, 8.13], [-3.59, 8.92, 9.07], [-1.8, 7.14, 9.8], [-3.59, 7.13, 10.77], [-3.57, 8.91, 11.77], [-1.78, 7.13, 12.37], [-1.78, 8.91, 13.38], [-3.56, 8.91, 14.42], [-1.78, 7.13, 14.92], [-3.56, 7.13, 15.96], [-3.56, 8.91, 17.0], [-1.78, 7.13, 17.5], [-1.78, 8.91, 18.54], [-3.57, 8.81, 19.52], [-1.8, 7.08, 20.11], [-3.6, 7.03, 21.11], [-3.64, 8.87, 22.06], [-2.02, 6.9, 22.72], [-1.96, 8.72, 23.67], [-3.72, 8.69, 24.76], [-5.37, 3.57, 7.19], [-5.37, 5.35, 8.13], [-0.02, 1.79, 9.07], [-5.37, 3.57, 9.8], [3.54, 7.13, 10.77], [-0.0, 1.78, 11.77], [-5.34, 3.56, 12.37], [-5.35, 5.35, 13.38], [0.0, 1.78, 14.42], [-5.35, 3.56, 14.92], [0.0, 0.0, 15.96], [0.0, 1.78, 17.0], [-5.35, 3.56, 17.5], [-5.35, 5.35, 18.54], [0.0, 1.67, 19.54], [-5.36, 3.47, 20.16], [0.01, 0.1, 21.17], [-0.12, 1.9, 22.11], [-5.86, 3.56, 23.02], [-5.49, 5.37, 23.7], [-0.31, 2.08, 24.72], [1.76, 3.57, 7.19], [1.76, 5.35, 8.13], [-0.02, 5.36, 9.07], [1.76, 3.57, 9.8], [-0.02, 3.56, 10.77], [-0.0, 5.35, 11.77], [-5.34, 7.13, 12.37], [1.78, 5.35, 13.38], [0.0, 5.35, 14.42], [1.78, 3.56, 14.92], [0.0, 3.56, 15.96], [0.0, 5.35, 17.0], [1.78, 3.56, 17.5], [1.78, 5.35, 18.54], [-0.01, 5.35, 19.58], [1.73, 3.53, 20.1], [-0.01, 3.67, 21.16], [0.05, 5.42, 22.18], [1.66, 3.59, 22.77], [1.88, 5.43, 23.51], [0.38, 5.53, 24.82], [1.76, 7.14, 7.19], [-1.8, 1.79, 8.13], [-0.02, 8.92, 9.07], [1.76, 7.14, 9.8], [-0.02, 7.13, 10.77], [-0.0, 8.91, 11.77], [1.78, 7.13, 12.37], [-1.78, 1.78, 13.38], [-3.56, 1.78, 14.42], [1.78, 7.13, 14.92], [0.0, 7.13, 15.96], [-3.56, 1.78, 17.0], [1.78, 7.13, 17.5], [-1.78, 1.78, 18.54], [0.02, 8.87, 19.57], [1.78, 7.07, 20.14], [-0.01, 7.13, 21.1], [-0.24, 8.92, 22.14], [1.72, 7.31, 22.78], [-2.07, 2.0, 23.68], [-3.84, 2.34, 24.63], [-3.16, 10.17, 35.8], [1.29, 5.72, 36.02], [1.29, 5.72, 32.98], [-3.16, 10.18, 32.99], [-3.15, 10.19, 30.13], [1.29, 5.72, 29.94], [1.29, 5.72, 27.01], [-3.13, 10.27, 27.23], [-4.94, 6.61, 35.8], [-0.49, 2.15, 36.02], [-0.49, 2.16, 32.98], [-4.95, 6.61, 32.99], [-4.94, 6.61, 30.13], [-0.5, 2.17, 29.99], [-0.49, 2.17, 27.06], [-4.98, 6.58, 27.22], [0.4, 8.39, 35.8], [-2.27, 7.5, 36.02], [-2.27, 7.5, 32.98], [0.4, 8.39, 32.99], [0.4, 8.4, 30.13], [-2.28, 7.51, 29.92], [-2.38, 7.6, 26.95], [0.42, 8.35, 27.26], [-1.38, 4.83, 35.8], [-4.05, 3.94, 36.02], [-4.05, 3.94, 32.98], [-1.38, 4.83, 32.99], [-1.4, 4.84, 30.09], [-4.05, 3.94, 29.85], [-4.02, 3.89, 26.72], [-1.45, 4.89, 27.02]], "largest_force_eV_per_A": 0.03}, "run_times": ["structure search with the learned potential PET-MAD and D3 (137 atoms): 356 s on 16 vCPUs (AMD EPYC).", "r²SCAN+rVV10 potentials and edges of a bulk crystal in our DFT code (6 atoms): 4 s on 16 vCPUs (AMD EPYC).", "HSE06 band edges of a bulk crystal in our DFT code (6 atoms): 7 s on 16 vCPUs (AMD EPYC).", "r²SCAN+rVV10 relaxation of a slab in our DFT code, 4 runs (32 to 137 atoms): 32 to 1,293 s each on 16 vCPUs (AMD EPYC, Intel Xeon).", "r²SCAN+rVV10 single point of a slab in our DFT code, 3 runs (32 to 137 atoms): 25 to 374 s each on 16 vCPUs (AMD EPYC)."]}